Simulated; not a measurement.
{"reaction": "IrH(CO)4 + H → Ir(CO)4 + H2", "what": "Abstraction in the gas: H takes H from Ir.", "about": "One reaction of two uncharged molecules in the gas. The first is a precursor for atomic layer or chemical vapour deposition, a fragment of one or the product of its earlier exchanges, and the other a co-reactant, etchant, by-product or radical that it may meet. Such reactions run where doses overlap, and are only analogues of those on a surface. The reaction was listed by rule, so the same pair may react faster in another way, and its molecules may never have been made. Each is taken as a monomer, though some, such as BH3 and many of Al's, dimerise. Formulas show which atoms are joined, and no multiple bonds.", "method": {"program": "PySCF 2.15.1, in Gaussian basis sets with density fitting. Elements beyond Kr have scalar-relativistic core potentials, and lighter ones no relativity.", "search": "The learned potential OrbMol-v2 searched each molecule's shapes, conformers and spins. It sought the path from random guesses with the bonds half made, and by drawing the free molecules together, and followed each saddle down on both sides. Isomers of one complex are taken to interconvert freely.", "structures": "The lowest few forms of each molecule and the lowest path's saddles were relaxed in ωB97X-D3(BJ), in def2-TZVP with def2-SVP on C and H. So were that path's intermediates, and the reactants' complex and the deepest one where the potential binds them by over 34 kJ/mol, in one whole spin. That functional also gave the harmonic vibrations (by finite differences), the dipoles, the Mayer bond orders and the Hirshfeld charges, whose free atoms are spherical, spin-restricted Hartree–Fock ones.", "energies": "Single points on those structures in def2-TZVPD, with no counterpoise correction. ωB97M-V is the main method, and each molecule has the spin that is lowest in it. Open shells are unrestricted, and so is a singlet saddle, pair's complex or molecule with a partly filled d shell, where ωB97X-D3(BJ) finds that lower. Those states were tested for stability only in that functional, from which the others start. The d⁰ molecules of Cr, Ru and Os were tested too, unless a doubt says otherwise, but are taken as open shells only where all four functionals prefer that by 8 kJ/mol or more, since exact exchange favours it. Other singlet molecules are restricted and untested. r²SCAN has no exact exchange, and usually puts barriers too low. Spin–orbit coupling is left out, but for the levels of free O, OH and halogen atoms, which are from separate first-order PBE0 runs in our DFT code.", "CCSD(T)": "On restricted Hartree–Fock orbitals with a frozen core, in def2-TZVPP, plus MP2's change on going to def2-QZVPP. It isn't extrapolated to a complete basis. Transition metals' outer s and p shells, and the d shells of Ga to Br and In to I, are correlated in these valence bases with no counterpoise correction, which overbinds their saddles and complexes (by up to 26 kJ/mol, or 39%, in a few tests in MP2).", "thermal_terms": "Ideal gases at 1 bar, of rigid rotors with unscaled harmonic vibrations, each in one conformer. The entropy of modes under about 100 cm⁻¹ is damped by Grimme's formula. All the methods share these terms.", "rates": "Transition-state theory from the free reactants over each saddle, with Eckart's tunnelling. That is in series with their meeting, as hard spheres 5 Å across, and with the products' parting, by detailed balance with such a meeting (or for a single product, with its falling apart at kT/h). They're forward rates, in the limit of high pressure, with any complex in a steady state. An error of 10 kJ/mol changes one eightfold at 300 °C. The shared entropies' error can be tenfold too, and isn't in the spread."}, "known_errors": ["Against measurements on small molecules, ωB97M-V missed three of our five marks. Its reaction enthalpies are off by 7 kJ/mol on average (8%) in 27 cases with no transition metal, which passed, and by 20 (24%) in 14 with one, which missed. Its 16 rates of abstraction are off threefold on average, which passed. Its 12 other rates are off twentyfold, and their changes between like cases by 106%, which missed. The worst are its only two of transition metals: Ti(NMe2)4 with NH3 is ten million times too slow, for no known reason, and Fe(CO)4 with H2, which changes spin, 20,000 times too fast. Its 20 activation energies are off by 7 kJ/mol (42%), which missed. In that order CCSD(T), which lacks that Ti case, is off by 6%, 16%, elevenfold, eightfold and 21%. Four more cases have no calculated rate. Nearly all the rates are of silanes and germanes, and none is of Mo, W, Ru, Rh or Ir, nor of an exchange between centres, a silylation, an addition to an oxo or a transfer of O.", "In 47 random cases with a rate, most of them small, a separate search from other random starts gave one over ten times higher in 1 (2%), by 300,000 times, and over ten times lower in 2.", "DFT refines only the potential's lowest saddle for a stage, unless that fails. "], "molecules": {"IrH(CO)4": {"spin": "singlet", "reacting_bonds": ["Ir–H 1.62 Å, order 0.76"], "charges_e": ["Ir -0.02"], "dipole_D": 0.79, "symmetry_number": 3}, "H": {"spin": "doublet", "dipole_D": 0.0, "symmetry_number": 1}, "Ir(CO)4": {"spin": "doublet", "charges_e": ["Ir -0.04"], "dipole_D": 0.0, "symmetry_number": 4}, "H2": {"spin": "singlet", "reacting_bonds": ["H–H 0.76 Å, order 1.00"], "dipole_D": 0.0, "symmetry_number": 2}}, "reaction_enthalpy_at_298_K_kJ_mol": {"ωB97M-V": -118.5, "PW6B95-D3(BJ)": -137.4, "PBE0-D3(BJ)": -124.0, "r²SCAN-D4": -135.7, "CCSD(T)": -123.1, "range": "18.9 kJ/mol, 15% of their mean size", "signs": "agree"}, "of_which_zero_point_kJ_mol": 3.7, "reaction_entropy_at_298_K_J_mol_K": 15.4, "ωB97M-V_reaction_free_energy_at_1_bar_kJ_mol": {"100 °C": -124.2, "200 °C": -125.7, "300 °C": -127.2, "400 °C": -128.5}, "paths": [{"whole_spin": "doublet", "tries": 264, "path": "The lowest found. A lower one may exist.", "stages": [{"saddle_between": "the reactants' complex and the products' complex, by descents in DFT", "imaginary_mode_cm-1": "517i", "enthalpy_over_the_free_reactants_at_298_K_kJ_mol": {"ωB97M-V": 4.4, "PW6B95-D3(BJ)": -1.8, "PBE0-D3(BJ)": -4.3, "r²SCAN-D4": -14.1, "CCSD(T)": 0.6, "range": "18.5 kJ/mol, of values near zero", "signs": "differ"}, "of_which_zero_point_kJ_mol": -0.9, "entropy_at_298_K_J_mol_K": -83.5, "parting": ["Ir–H 1.64 Å, order 0.69"], "forming": ["H–H 1.57 Å, order 0.04"], "charge_on_the_first_reactants_atoms_e": -0.01, "spin_on_them": 0.17, "structure_Å": "Ir 0.00 0.00 0.00; C 1.00 -1.10 -1.29; O 1.58 -1.74 -2.03; C -0.88 1.15 -1.31; O -1.41 1.84 -2.03; C -1.02 -1.45 0.80; O -1.64 -2.27 1.30; C 1.55 0.69 0.96; O 2.42 1.12 1.55; H -0.83 0.92 1.08; H -1.63 1.80 2.11"}], "lowest_complexes_found": [{"what": "the reactants' complex", "enthalpy_over_the_free_reactants_at_298_K_kJ_mol": {"ωB97M-V": 0.6, "PW6B95-D3(BJ)": 0.1, "PBE0-D3(BJ)": 0.0, "r²SCAN-D4": 0.1, "range": "0.6 kJ/mol, of values near zero", "signs": "too near zero to tell"}, "entropy_at_298_K_J_mol_K": -54.6, "parting": ["Ir–H 1.62 Å, order 0.75"], "forming": ["H–H 3.19 Å, order 0.00"], "charge_on_the_first_reactants_atoms_e": 0.0, "spin_on_them": 0.01}]}], "rates": {"°C": [100, 200, 300, 400], "log10_rate_constant_cm3_per_molecule_and_s": {"ωB97M-V": [-11.3, -11.1, -10.9, -10.7], "PW6B95-D3(BJ)": [-10.6, -10.5, -10.4, -10.3], "PBE0-D3(BJ)": [-10.2, -10.2, -10.1, -10.1], "r²SCAN-D4": [-9.1, -9.2, -9.3, -9.4], "CCSD(T)": [-10.8, -10.7, -10.6, -10.5], "range": [2.2, 1.9, 1.6, 1.3]}, "ωB97M-V_log10_chance_per_collision": [-2.7, -2.5, -2.3, -2.2], "ωB97M-V_limited_at_300_°C_by": "a saddle", "ωB97M-V_tunnelling_factor_at_the_highest_saddle": [1.2, 1.1, 1.1, 1.0]}, "doubts": ["An open 5d shell has strong spin–orbit coupling, which is left out, and can move these energies by tens of kJ/mol."], "run_times": ["search over shapes, conformers and spins, with the learned potential OrbMol-v2, 3 runs (2 to 10 atoms): 12 to 35 s each on 4 vCPUs (AMD EPYC, Intel Xeon).", "ωB97X-D3(BJ) relaxations and vibrations, and single points in four functionals, in PySCF, 2 runs (9 to 10 atoms): 663 to 1,045 s each on 8 vCPUs (AMD EPYC).", "ωB97X-D3(BJ) relaxations and vibrations, and single points in four functionals, in PySCF, 2 runs (1 to 2 atoms): 3 to 8 s each on 4 vCPUs (AMD EPYC).", "search for a reaction's path, with the learned potential OrbMol-v2, 2 runs (11 atoms): 134 to 355 s each on 16 vCPUs (AMD EPYC, Intel Xeon).", "ωB97X-D3(BJ) saddle search and vibrations, and single points in four functionals, in PySCF (11 atoms): 2,815 s on 8 vCPUs (AMD EPYC).", "ωB97X-D3(BJ) relaxation of a complex, its vibrations, and single points in four functionals, in PySCF (11 atoms): 1,344 s on 8 vCPUs (AMD EPYC).", "CCSD(T) in a triple-zeta basis, and MP2 in that and a quadruple-zeta one, in PySCF, 2 runs (9 to 11 atoms): 9,359 to 9,519 s each on 32 vCPUs (AMD EPYC).", "CCSD(T) in a triple-zeta basis, and MP2 in that and a quadruple-zeta one, in PySCF (10 atoms): 3,558 s on 16 vCPUs (AMD EPYC).", "CCSD(T) in a triple-zeta basis, and MP2 in that and a quadruple-zeta one, in PySCF, 2 runs (1 to 2 atoms): 2 to 4 s each on 4 vCPUs (AMD EPYC)."]}